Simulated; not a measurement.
{"material": "Fm-3m ErAs(100) on F-43m ZrCoBi(100)", "family": "metals on semiconductors and insulators", "design": {"substrate": "ZrCoBi", "film": "ErAs", "fit": 1}, "method": "One abrupt interface between two stoichiometric slabs in vacuum, at 0 K, with the film strained to the substrate. Indices are on the axes of each space group's standard setting. Each crystal was relaxed beforehand in r²SCAN+rVV10 in VASP. The learned potential PET-MAD ranked its faces and endings, and with D3 chose the arrangement, and but for magnetic metals and some other magnets set the film's thinning and inner displacements and each slab's far face, which DFT holds as they are. r²SCAN+rVV10 in our DFT code (PAW, 480 eV, dipole correction) relaxed up to 6 Å on each side of the interface, and the same atoms of each slab alone, for up to three pairs of endings. The values are those of the pair with the highest work of separation less the cost of its two cuts, which is the potential's less what the bare slabs gain in DFT. Band edges are those of the unstrained bulk crystals in HSE06, plus any spin–orbit shift from r²SCAN in VASP, lined up by the atoms' potentials in each slab's middle, and followed to the interface along any field there.", "check_against_measurements": {"summary": "The barriers were compared with published measurements on 249 pairs, whatever face was measured and with a pair's two barriers related by its measured gap, and were 0.45 eV off for electrons and 0.53 for holes (root mean square), with the largest misses on wide gaps. Their differences between two substrates under one metal beat predicting none, though for electrons only narrowly without the gaps of over 5 eV, but those between two metals on one substrate didn't: they were 0.44 eV off against 0.38, though 70% of those measured at 0.2 eV or more had the right sign. The works were compared with those of 62 pairs, mostly from liquid drops on ceramics or glass and then raised by 28% (the median by which the solid metals' calculated surface energies exceed their liquids' measured surface tensions), and were 0.76 J/m² too high on average, most of all on nitrides, SiC and diamond, and their differences were worse than predicting none (1.04 against 0.54 J/m²). The dipole is unchecked. Where two metals' barriers were calculated to differ by 0.65 eV or more, the measured difference was typically a third of that, so a ranking of metals is the calculation's, and may not hold in real contacts. The 25 electron barriers that were calculated at 0.6 eV or less, with 1.5 eV or more for holes, were 0.5 eV too low on average. About a fifth of the library was added after this comparison: most of its magnets, ordered alloys and semimetals, every crystal of over 24 atoms, and those with Pr, Nd or a noble gas. Eleven electron barriers with those metals, seven of them Cr's, were then 0.77 eV off, or 0.43 without Cr on BN, which was 2.2 eV too low. Three more were stopped unfinished.", "properties": {"electron barrier": {"bar": "missed, with an error in a change of substrate of 0.63 eV, against a bar of 0.40 and 1.31 for predicting no change", "least_change_taken_as_resolved": "0.65 eV"}, "hole barrier": {"bar": "missed, with an error in a change of substrate of 0.80 eV, against a bar of 0.40 and 1.71 for predicting no change", "least_change_taken_as_resolved": "0.8 eV"}}, "failed": {"a barrier's change between two metals on one substrate": "an error of 0.44 eV, against a bar of 0.40 and 0.38 for predicting no change", "work of separation": "an error in a change of 1.04 J/m², against a bar of 0.45 and 0.54 for predicting no change"}}, "known_limit": "Against measurements of liquid metals on crystals with a gap, this method's works of separation did worse than predicting no change. They are those of ideal, clean faces, and can be many times the measured ones, above all on diamond, SiC and nitrides. Where our DFT code holds a lanthanide's 4f shell in the core, it uses pslibrary's PAW files with an added f projector. That projector was set by agreement with VASP, so a repeat in VASP isn't wholly independent. Our DFT code often warns that a k-mesh, which is shifted off Γ, lacks the crystal's symmetry. For 107 bulk crystals with that warning, the HSE06 gaps were within 0.1 eV of VASP's. Its effect on the slabs is untested.", "warnings": ["The 4f electrons of Er are held in the core, as for a trivalent atom, by pslibrary's PAW files with an added f projector that was set by agreement with VASP.", "Nothing tests how far the two crystals would react in time, or whether this interface could be grown. Other faces, endings or oxygen contents can give very different values."], "caution": "Some of these results are doubtful; see the notes after them.", "substrate": {"formula": "ZrCoBi", "space_group": "F-43m", "lattice_lengths_A": [6.167, 6.167, 6.167], "face": "(100)", "cells_in_the_ending": 2, "outer_planes_before_relaxing": "Co, Zr₂Bi₂ at 1.5 Å", "on_the_relaxed_bare_face": "each element's outermost atom lies at a depth of 0.0 Å for Co, 1.0 Å for Bi and 1.3 Å for Zr", "hse06_gap_eV": 1.3, "r2scan_rvv10_gap_without_spin_orbit_coupling_eV": 1.14, "spin_orbit_coupling_included": true, "bare_ionisation_energy_eV": 4.37, "bare_electron_affinity_eV": 3.08}, "film": {"formula": "ErAs", "space_group": "Fm-3m", "lattice_lengths_A": [5.739, 5.739, 5.739], "face": "(100)", "cells_in_the_ending": 1, "outer_planes_before_relaxing": "ErAs, ErAs at 2.9 Å", "on_the_relaxed_bare_face": "each element's outermost atom lies at a depth of 0.0 Å for As and 0.2 Å for Er", "note": "The lattice lengths are the unstrained crystal's, and the bare levels the strained film's.", "bare_work_function_eV": 4.09}, "fit": "5 cells of ErAs(100) on 4 of ZrCoBi(100), with [031] along [01-1], in 76.1 Å² and 146 atoms; the film is strained by −3.9% and −3.9% in the plane and +1.0% along its normal", "values": {"electron_barrier_eV": 0.64, "hole_barrier_eV": 0.65, "work_of_separation_J_per_m2": 1.77, "shortest_distance_across_A": 2.46, "interface_dipole_eV": 0.37}, "standard_errors": {}, "definitions": {"electron_barrier_eV": "The substrate's conduction edge less the Fermi level.", "hole_barrier_eV": "The Fermi level less the substrate's valence edge.", "work_of_separation_J_per_m2": "The energy to part the interface into two relaxed slabs, with the film still strained.", "shortest_distance_across_A": "The shortest distance between an atom of the substrate and one of the film.", "interface_dipole_eV": "How far joining raises the film's levels against the substrate's, from where a common vacuum level puts them."}, "search": ["the learned potential PET-MAD, with D3's dispersion, relaxed 32 placings, and has a work of separation of 1.63 J/m² for this one", "ZrCoBi(100) is made neutral by a partly filled outer plane, and ends, before relaxing and in 2 cells of its face, in Co, Zr₂Bi₂ at 1.5 Å", "ErAs ends, before relaxing and in one cell of its face, in ErAs, ErAs at 2.9 Å", "the potential has no spin, and was given Y in place of Er"], "other_endings": [], "bonding": "shortest distance across 2.46 Å (As–Co, the film's atom first); contacts within 1.17 times their covalent radii and 0.7 Å of both atoms' shortest: As–Co 5.3 per nm² at 2.46–2.49 Å, Er–Co 5.3 per nm² at 2.77–2.79 Å, As–Zr 2.6 per nm² at 2.98 Å, Er–Bi 5.3 per nm² at 3.39–3.74 Å", "structure": {"cell_A": [[0.0, 8.722, 0.0], [-8.722, 0.0, 0.0], [0.0, 0.0, 51.2]], "symbols": "Co Zr Bi Zr Bi Co Co Zr Bi Zr Bi Co Co Zr Bi Zr Bi Co Co Zr Bi Zr Bi Co Co Zr Bi Zr Bi Co Co Zr Bi Zr Bi Co Co Zr Bi Zr Bi Co Co Zr Bi Zr Bi Co Co Zr Bi Zr Bi Co Co Zr Bi Zr Bi Co Co Zr Bi Zr Bi Co Co Zr Bi Zr Bi Co Co Zr Bi Zr Bi Co Co Zr Bi Zr Bi Co Co Zr Bi Zr Bi Co Co Zr Bi Zr Bi Co Er As Er As Er As Er As Er As Er As Er As Er As Er As Er As Er As Er As Er As Er As Er As Er As Er As Er As Er As Er As Er As Er As Er As Er As Er As", "substrate_atoms": 96, "positions_from_the_learned_potential_A": [[-8.72, 6.55, 6.72], [-6.34, 2.19, 8.06], [-8.72, 4.16, 7.71], [-2.38, 2.19, 8.06], [-8.72, 0.21, 7.71], [-2.18, 4.37, 9.46], [-6.54, 4.37, 9.46], [-0.0, 8.72, 10.92], [-2.18, 2.19, 11.03], [-8.72, 4.37, 10.93], [-2.19, 6.55, 11.03], [-0.0, 6.54, 12.52], [0.0, 2.18, 12.52], [-6.54, 2.18, 14.06], [-0.0, 4.36, 14.06], [-2.18, 2.18, 14.06], [0.0, 0.0, 14.06], [-2.18, 4.36, 15.6], [-6.54, 4.36, 15.6], [-0.0, 0.0, 17.15], [-2.18, 2.18, 17.15], [0.0, 4.36, 17.15], [-6.54, 2.18, 17.15], [0.0, 6.54, 18.69], [0.0, 2.18, 18.69], [-6.54, 2.18, 20.23], [0.0, 4.36, 20.23], [-2.18, 2.18, 20.23], [0.0, 0.0, 20.23], [-2.18, 4.36, 21.77], [-6.54, 4.36, 21.77], [-0.0, 0.0, 23.31], [-2.18, 2.18, 23.31], [0.0, 4.36, 23.31], [-6.54, 2.18, 23.31], [0.0, 6.54, 24.85], [0.0, 2.18, 24.85], [-6.56, 2.19, 26.39], [-0.01, 4.37, 26.39], [-6.54, 6.55, 26.39], [-0.0, 8.71, 26.39], [-2.21, 4.35, 27.93], [-6.54, 4.39, 27.92], [-8.68, 0.07, 29.48], [-2.29, 2.14, 29.45], [-0.07, 4.28, 29.49], [-6.46, 2.21, 29.45], [-0.01, 2.17, 30.78], [-4.36, 2.19, 6.72], [-1.97, 6.55, 8.06], [-4.36, 8.52, 7.71], [-6.74, 6.55, 8.06], [-4.36, 4.57, 7.71], [-6.54, 0.01, 9.46], [-2.18, 0.01, 9.46], [-4.36, 4.36, 10.92], [-6.54, 6.55, 11.03], [-4.36, 0.01, 10.93], [-6.55, 2.18, 11.03], [-4.36, 2.18, 12.52], [-4.36, 6.54, 12.52], [-2.18, 6.54, 14.06], [-4.36, 0.0, 14.06], [-6.54, 6.54, 14.06], [-4.36, 4.36, 14.06], [-6.54, 0.0, 15.6], [-2.18, 0.0, 15.6], [-4.36, 4.36, 17.15], [-6.54, 6.54, 17.15], [-4.36, 0.0, 17.15], [-2.18, 6.54, 17.15], [-4.36, 2.18, 18.69], [-4.36, 6.54, 18.69], [-2.18, 6.54, 20.23], [-4.36, 0.0, 20.23], [-6.54, 6.54, 20.23], [-4.36, 4.36, 20.23], [-6.54, 0.0, 21.77], [-2.18, 0.0, 21.77], [-4.36, 4.36, 23.31], [-6.54, 6.54, 23.31], [-4.36, 0.0, 23.31], [-2.18, 6.54, 23.31], [-4.36, 2.18, 24.85], [-4.36, 6.54, 24.85], [-2.19, 6.53, 26.39], [-4.36, 0.0, 26.37], [-2.17, 2.17, 26.39], [-4.37, 4.36, 26.37], [-6.53, 0.01, 27.92], [-2.18, 8.68, 27.92], [-4.41, 4.4, 29.41], [-6.63, 6.55, 29.49], [-4.34, 8.68, 29.42], [-2.11, 6.52, 29.5], [-4.37, 6.53, 30.88], [-5.24, 8.27, 44.3], [-2.63, 7.4, 44.48], [-2.63, 7.39, 41.48], [-5.24, 8.27, 41.44], [-5.24, 8.27, 38.53], [-2.63, 7.39, 38.53], [-2.64, 7.4, 35.59], [-5.27, 8.27, 35.68], [-5.33, 8.31, 32.89], [-2.74, 7.4, 32.58], [-1.76, 1.29, 44.3], [-7.86, 0.42, 44.48], [-7.86, 0.42, 41.48], [-1.76, 1.29, 41.44], [-1.76, 1.29, 38.53], [-7.86, 0.42, 38.53], [-7.89, 0.42, 35.6], [-1.75, 1.3, 35.59], [-1.82, 1.28, 32.72], [-7.94, 0.43, 32.34], [-3.5, 4.78, 44.3], [-0.88, 3.91, 44.48], [-0.88, 3.91, 41.48], [-3.5, 4.78, 41.44], [-3.5, 4.78, 38.53], [-0.88, 3.91, 38.53], [-0.86, 3.91, 35.6], [-3.48, 4.78, 35.68], [-3.42, 4.74, 32.88], [-0.81, 3.9, 32.33], [-0.01, 6.52, 44.3], [-6.12, 5.65, 44.48], [-6.12, 5.65, 41.48], [-0.01, 6.52, 41.44], [-0.01, 6.52, 38.53], [-6.12, 5.65, 38.53], [-6.11, 5.65, 35.6], [-0.01, 6.52, 35.49], [-0.01, 6.53, 32.55], [-6.0, 5.65, 32.57], [-6.99, 3.04, 44.3], [-4.37, 2.16, 44.48], [-4.37, 2.16, 41.48], [-6.99, 3.03, 41.44], [-6.99, 3.03, 38.53], [-4.37, 2.16, 38.53], [-4.37, 2.16, 35.61], [-6.99, 3.03, 35.59], [-6.93, 3.05, 32.72], [-4.37, 2.16, 32.61]], "relaxed_positions_A": [[-8.72, 6.55, 6.72], [-6.34, 2.19, 8.06], [-8.72, 4.16, 7.71], [-2.38, 2.19, 8.06], [-8.72, 0.21, 7.71], [-2.18, 4.37, 9.46], [-6.54, 4.37, 9.46], [0.0, 8.72, 10.92], [-2.18, 2.19, 11.03], [-8.72, 4.37, 10.93], [-2.19, 6.55, 11.03], [0.0, 6.54, 12.52], [0.0, 2.18, 12.52], [-6.54, 2.18, 14.06], [0.0, 4.36, 14.06], [-2.18, 2.18, 14.06], [0.0, 0.0, 14.06], [-2.18, 4.36, 15.6], [-6.54, 4.36, 15.6], [0.0, 0.0, 17.15], [-2.18, 2.18, 17.15], [0.0, 4.36, 17.15], [-6.54, 2.18, 17.15], [0.0, 6.54, 18.69], [0.0, 2.18, 18.69], [-6.54, 2.18, 20.23], [0.0, 4.36, 20.23], [-2.18, 2.18, 20.23], [0.0, 0.0, 20.23], [-2.18, 4.36, 21.77], [-6.54, 4.36, 21.77], [0.0, 0.0, 23.31], [-2.18, 2.18, 23.31], [0.0, 4.36, 23.31], [-6.54, 2.18, 23.31], [0.0, 6.54, 24.85], [0.0, 2.18, 24.85], [-6.55, 2.19, 26.38], [-0.0, 4.37, 26.41], [-6.53, 6.55, 26.39], [0.0, 8.71, 26.41], [-2.2, 4.35, 27.94], [-6.55, 4.39, 27.93], [-8.69, 0.02, 29.52], [-2.24, 2.15, 29.46], [-0.04, 4.33, 29.52], [-6.49, 2.2, 29.47], [-0.01, 2.17, 30.82], [-4.36, 2.19, 6.72], [-1.97, 6.55, 8.06], [-4.36, 8.52, 7.71], [-6.74, 6.55, 8.06], [-4.36, 4.57, 7.71], [-6.54, 0.01, 9.46], [-2.18, 0.01, 9.46], [-4.36, 4.36, 10.92], [-6.54, 6.55, 11.03], [-4.36, 0.01, 10.93], [-6.55, 2.18, 11.03], [-4.36, 2.18, 12.52], [-4.36, 6.54, 12.52], [-2.18, 6.54, 14.06], [-4.36, 0.0, 14.06], [-6.54, 6.54, 14.06], [-4.36, 4.36, 14.06], [-6.54, 0.0, 15.6], [-2.18, 0.0, 15.6], [-4.36, 4.36, 17.15], [-6.54, 6.54, 17.15], [-4.36, 0.0, 17.15], [-2.18, 6.54, 17.15], [-4.36, 2.18, 18.69], [-4.36, 6.54, 18.69], [-2.18, 6.54, 20.23], [-4.36, 0.0, 20.23], [-6.54, 6.54, 20.23], [-4.36, 4.36, 20.23], [-6.54, 0.0, 21.77], [-2.18, 0.0, 21.77], [-4.36, 4.36, 23.31], [-6.54, 6.54, 23.31], [-4.36, 0.0, 23.31], [-2.18, 6.54, 23.31], [-4.36, 2.18, 24.85], [-4.36, 6.54, 24.85], [-2.19, 6.53, 26.39], [-4.36, 0.0, 26.4], [-2.17, 2.17, 26.38], [-4.37, 4.36, 26.4], [-6.52, 0.0, 27.94], [-2.18, 8.69, 27.93], [-4.4, 4.34, 29.48], [-6.58, 6.56, 29.51], [-4.33, 8.73, 29.48], [-2.15, 6.51, 29.51], [-4.37, 6.53, 30.94], [-5.24, 8.28, 44.21], [-2.62, 7.4, 44.39], [-2.62, 7.4, 41.39], [-5.24, 8.28, 41.35], [-5.24, 8.28, 38.44], [-2.63, 7.4, 38.44], [-2.63, 7.4, 35.55], [-5.26, 8.28, 35.61], [-5.32, 8.32, 32.86], [-2.73, 7.4, 32.61], [-1.75, 1.3, 44.21], [-7.86, 0.43, 44.39], [-7.86, 0.43, 41.39], [-1.75, 1.3, 41.35], [-1.75, 1.3, 38.44], [-7.86, 0.43, 38.44], [-7.89, 0.43, 35.55], [-1.75, 1.3, 35.55], [-1.83, 1.29, 32.72], [-7.94, 0.43, 32.37], [-3.5, 4.79, 44.21], [-0.88, 3.92, 44.39], [-0.88, 3.91, 41.39], [-3.5, 4.79, 41.35], [-3.5, 4.79, 38.44], [-0.88, 3.91, 38.44], [-0.85, 3.91, 35.55], [-3.47, 4.78, 35.61], [-3.42, 4.75, 32.86], [-0.8, 3.91, 32.37], [-0.01, 6.53, 44.21], [-6.11, 5.66, 44.39], [-6.11, 5.66, 41.39], [-0.01, 6.53, 41.35], [-0.01, 6.53, 38.44], [-6.11, 5.66, 38.44], [-6.11, 5.66, 35.55], [-0.01, 6.53, 35.46], [-0.01, 6.53, 32.57], [-6.01, 5.66, 32.6], [-6.99, 3.04, 44.21], [-4.37, 2.17, 44.39], [-4.37, 2.17, 41.39], [-6.99, 3.04, 41.35], [-6.99, 3.04, 38.44], [-4.37, 2.17, 38.44], [-4.37, 2.17, 35.59], [-6.99, 3.04, 35.55], [-6.91, 3.06, 32.72], [-4.37, 2.17, 32.57]], "largest_force_eV_per_A": 0.015}, "notes_on_the_results": {"warnings": ["The slab of ZrCoBi carries a field, by which its levels are put 0.19 eV higher at the interface than in its middle. The values are less sure for that.", "Alone, the slab of ZrCoBi has states deep in its gap, as a face that isn't fully reconstructed does. Its bare levels, the dipole and the work may therefore be far from a real surface's, and so may the line-up where the crystals hardly bond.", "ErAs has few states at its Fermi level, which its faces, strain or doping can therefore move, and it's calculated without spin–orbit coupling."]}, "run_times": ["structure search with the learned potential PET-MAD and D3 (146 atoms): 194 s on 16 vCPUs (AMD EPYC).", "r²SCAN+rVV10 potentials and edges of a bulk crystal in our DFT code (3 atoms): 6 s on 16 vCPUs (AMD EPYC).", "HSE06 band edges of a bulk crystal in our DFT code (3 atoms): 12 s on 16 vCPUs (Intel Xeon).", "r²SCAN+rVV10 relaxation of a slab in our DFT code, 3 runs (50 to 146 atoms): 98 to 696 s each on 16 vCPUs (Intel Xeon).", "r²SCAN+rVV10 single point of a slab in our DFT code, 2 runs (96 to 146 atoms): 289 to 1,143 s each on 60 vCPUs (Intel Xeon).", "r²SCAN+rVV10 single point of a slab in our DFT code (50 atoms): 206 s on 16 vCPUs (Intel Xeon)."]}